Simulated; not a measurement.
{"material": "Fm-3m BaF₂(110) on C2/m AlNbO₄(110)", "family": "junctions of semiconductors and insulators", "design": {"substrate": "AlNbO4", "film": "BaF2", "fit": 1}, "method": "One abrupt interface between two stoichiometric slabs in vacuum, at 0 K, with the film strained to the substrate. Indices are on the axes of each space group's standard setting. Each crystal was relaxed beforehand in r²SCAN+rVV10 in VASP. The learned potential PET-MAD ranked its faces and endings, and with D3 chose the arrangement, and but for magnetic metals and some other magnets set the film's thinning and inner displacements and each slab's far face, which DFT holds as they are. r²SCAN+rVV10 in our DFT code (PAW, 480 eV, dipole correction) relaxed up to 6 Å on each side of the interface, and the same atoms of each slab alone, for up to three pairs of endings. The values are those of the pair with the highest work of separation less the cost of its two cuts, which is the potential's less what the bare slabs gain in DFT. Band edges are those of the unstrained bulk crystals in HSE06, plus any spin–orbit shift from r²SCAN in VASP, lined up by the atoms' potentials in each slab's middle, and followed to the interface along any field there.", "check_against_measurements": {"summary": "The valence offsets were compared with published measurements on 103 pairs, whatever face was measured, and the conduction offsets on 40, many of them derived from measured gaps. They were 0.91 and 0.93 eV off (root mean square). Half of the valence offsets were within 0.38 eV, but 19 missed by over 1 eV, and the worst by 3.9 eV. Sorted afterwards, those with a face that is said to be made neutral by a partly filled plane, or with a warning of a field, did no better than predicting no change, and those with a gap of over 6 eV were about 1.2 eV off. The work and the dipole are unchecked. About a fifth of the library was added after this comparison: most of its magnets, ordered alloys and semimetals, every crystal of over 24 atoms, and those with Pr, Nd or a noble gas.", "properties": {"valence offset": {"bar": "missed, with a mean error in a change of 0.92 eV, against a bar of 0.35 and 1.76 for predicting no change", "least_change_taken_as_resolved": "0.95 eV"}, "conduction offset": {"bar": "missed, with a mean error in a change of 0.70 eV, against a bar of 0.35 and 1.42 for predicting no change", "least_change_taken_as_resolved": "0.95 eV"}}}, "known_limit": "Our DFT code often warns that a k-mesh, which is shifted off Γ, lacks the crystal's symmetry. For 107 bulk crystals with that warning, the HSE06 gaps were within 0.1 eV of VASP's. Its effect on the slabs is untested.", "warnings": ["Nothing tests how far the two crystals would react in time, or whether this interface could be grown. Other faces, endings or oxygen contents can give very different values."], "caution": "Some of these results are doubtful; see the notes after them.", "substrate": {"formula": "AlNbO4", "space_group": "C2/m", "lattice_lengths_A": [12.107, 3.755, 6.469], "face": "(110)", "cells_in_the_ending": 1, "outer_planes_before_relaxing": "O, AlO at 0.4 Å, NbO₂ at 0.9 Å, NbO₂ at 1.6 Å", "on_the_relaxed_bare_face": "each element's outermost atom lies at a depth of 0.0 Å for O, 0.6 Å for Al and 0.9 Å for Nb", "hse06_gap_eV": 5.12, "r2scan_rvv10_gap_without_spin_orbit_coupling_eV": 4.04, "spin_orbit_coupling_included": true, "bare_ionisation_energy_eV": 8.38, "bare_electron_affinity_eV": 3.27}, "film": {"formula": "BaF2", "space_group": "Fm-3m", "lattice_lengths_A": [6.155, 6.155, 6.155], "face": "(110)", "cells_in_the_ending": 1, "outer_planes_before_relaxing": "BaF₂, BaF₂ at 2.2 Å", "on_the_relaxed_bare_face": "each element's outermost atom lies at a depth of 0.0 Å for F and 0.1 Å for Ba", "note": "The lattice lengths are the unstrained crystal's, and the bare levels the strained film's.", "hse06_gap_eV": 8.84, "r2scan_rvv10_gap_without_spin_orbit_coupling_eV": 7.31, "spin_orbit_coupling_included": true, "bare_ionisation_energy_eV": 8.32, "bare_electron_affinity_eV": -0.52}, "fit": "3 cells of BaF₂(110) on 2 of AlNbO₄(110), with [1-1-2] along [1-12], in 78.4 Å² and 225 atoms; the film is strained by +1.3% and −3.7% in the plane and +1.1% along its normal", "values": {"valence_offset_eV": -2.38, "conduction_offset_eV": 1.34, "work_of_separation_J_per_m2": 1.0, "shortest_distance_across_A": 1.82, "interface_dipole_eV": -2.44, "alignment": "straddling (type I), with the lower conduction edge in AlNbO₄ and the higher valence edge in AlNbO₄"}, "standard_errors": {}, "definitions": {"valence_offset_eV": "The film's valence edge less the substrate's.", "conduction_offset_eV": "The film's conduction edge less the substrate's.", "work_of_separation_J_per_m2": "The energy to part the interface into two relaxed slabs, with the film still strained.", "shortest_distance_across_A": "The shortest distance between an atom of the substrate and one of the film.", "interface_dipole_eV": "How far joining raises the film's levels against the substrate's, from where a common vacuum level puts them."}, "search": ["the learned potential PET-MAD, with D3's dispersion, relaxed 32 placings, and has a work of separation of 1.02 J/m² for this one", "AlNbO₄ ends, before relaxing and in one cell of its face, in O, AlO at 0.4 Å, NbO₂ at 0.9 Å, NbO₂ at 1.6 Å", "BaF₂ ends, before relaxing and in one cell of its face, in BaF₂, BaF₂ at 2.2 Å"], "other_endings": [], "bonding": "shortest distance across 1.82 Å (F–Al, the film's atom first); contacts within 1.17 times their covalent radii and 0.7 Å of both atoms' shortest: F–Al 2.6 per nm² at 1.82–1.92 Å, F–Nb 2.6 per nm² at 2.03–2.17 Å, Ba–O 10.2 per nm² at 2.63–3.15 Å, Ba–Nb 1.3 per nm² at 3.44 Å", "structure": {"cell_A": [[-4.446, 6.187, 0.0], [-8.23, -6.187, 0.0], [0.0, 0.0, 53.76]], "symbols": "O O Al O Nb O O Nb O Al O O O O Al O Nb O O Nb O Al O O O O Al O Nb O O Nb O Al O O O O Al O Nb O O Nb O Al O O O O Al O Nb O O Nb O Al O O O O Al O Nb O O Nb O Al O O O O Al O Nb O O Nb O Al O O O O Al O Nb O O Nb O Al O O O O Al O Nb O O Nb O Al O O O O Al O Nb O O Nb O Al O O O O Al O Nb O O Nb O Al O O O O Al O Nb O O Nb O Al O O Ba F F Ba F F Ba F F Ba F F Ba F F Ba F F Ba F F Ba F F Ba F F Ba F F Ba F F Ba F F Ba F F Ba F F Ba F F Ba F F Ba F F Ba F F Ba F F Ba F F Ba F F Ba F F Ba F F Ba F F Ba F F Ba F F Ba F F", "substrate_atoms": 144, "positions_from_the_learned_potential_A": [[-4.24, -0.03, 7.08], [-2.5, 2.09, 7.43], [-2.54, 0.16, 7.72], [-8.68, -1.7, 7.55], [-8.95, -3.45, 8.0], [-0.73, 0.46, 7.84], [-5.29, 2.18, 8.45], [-11.69, -0.09, 8.53], [-3.64, 4.31, 8.79], [-3.58, 2.52, 9.02], [-3.34, 0.59, 9.32], [-9.76, -3.37, 9.65], [-5.49, 0.34, 10.58], [-3.71, 2.53, 10.93], [-3.63, 0.57, 11.18], [-9.79, -1.23, 11.43], [-9.93, -3.01, 11.57], [-1.87, 0.88, 11.71], [-8.25, -3.59, 12.09], [-8.41, -5.88, 12.26], [-4.76, 4.71, 12.39], [-4.61, 2.89, 12.6], [-4.5, 0.94, 12.82], [-2.76, 3.11, 13.16], [-8.46, -5.49, 14.18], [-4.83, 2.86, 14.51], [-4.72, 0.91, 14.73], [-10.91, -0.9, 14.95], [-2.82, 3.5, 15.08], [-2.98, 1.21, 15.25], [-9.36, -3.25, 15.66], [-1.29, 0.64, 15.83], [-7.76, -1.14, 15.96], [-7.62, -2.96, 16.17], [-5.61, 1.28, 16.4], [-3.88, 3.45, 16.73], [-1.35, 1.03, 17.75], [-7.84, -2.98, 18.08], [-5.84, 1.25, 18.3], [-12.03, -0.56, 18.52], [-3.93, 3.84, 18.65], [-4.09, 1.55, 18.82], [-10.47, -2.91, 19.23], [-2.4, 0.98, 19.4], [-8.88, -0.8, 19.53], [-8.73, -2.61, 19.74], [-8.62, -4.56, 19.97], [-4.99, 3.79, 20.3], [-2.46, 1.37, 21.32], [-8.95, -2.64, 21.65], [-8.84, -4.59, 21.87], [-6.8, -0.22, 22.09], [-5.04, 4.18, 22.22], [-5.2, 1.88, 22.35], [-3.36, 3.61, 22.79], [-3.54, 1.31, 22.93], [-10.01, -0.47, 23.09], [-9.84, -2.28, 23.33], [-1.5, 1.97, 23.54], [-8.0, -2.05, 23.86], [-3.66, 1.72, 24.82], [-10.04, -2.32, 25.26], [-1.64, 1.92, 25.43], [-1.54, 0.12, 25.67], [-8.04, -1.69, 25.83], [-8.11, -3.97, 25.98], [-4.41, 3.99, 26.54], [-4.53, 1.79, 26.5], [-10.98, -0.04, 27.01], [-10.79, -2.02, 27.04], [-2.64, 2.23, 27.03], [-8.96, -1.67, 27.45], [-10.57, -0.03, 7.08], [-8.84, 2.09, 7.43], [-8.88, 0.16, 7.72], [-2.34, -1.7, 7.55], [-7.06, 2.74, 8.0], [-7.07, 0.46, 7.84], [-7.18, -4.01, 8.45], [-5.35, -0.09, 8.53], [-5.53, -1.88, 8.79], [-5.48, -3.66, 9.02], [-9.68, 0.59, 9.32], [-7.87, 2.82, 9.65], [-11.82, 0.34, 10.58], [-5.6, -3.66, 10.93], [-9.97, 0.57, 11.18], [-3.45, -1.23, 11.43], [-8.04, 3.18, 11.57], [-8.21, 0.88, 11.71], [-6.36, 2.6, 12.09], [-6.52, 0.3, 12.26], [-6.65, -1.48, 12.39], [-6.5, -3.3, 12.6], [-10.84, 0.94, 12.82], [-4.66, -3.07, 13.16], [-6.57, 0.69, 14.18], [-6.73, -3.32, 14.51], [-11.06, 0.91, 14.73], [-4.58, -0.9, 14.95], [-4.71, -2.68, 15.08], [-9.32, 1.21, 15.25], [-7.47, 2.94, 15.66], [-7.63, 0.64, 15.83], [-5.87, 5.05, 15.96], [-5.73, 3.23, 16.17], [-7.51, -4.9, 16.4], [-5.77, -2.73, 16.73], [-7.68, 1.03, 17.75], [-5.95, 3.2, 18.08], [-7.73, -4.93, 18.3], [-5.69, -0.56, 18.52], [-5.82, -2.34, 18.65], [-10.43, 1.55, 18.82], [-4.14, -2.91, 19.23], [-8.74, 0.98, 19.4], [-2.54, -0.8, 19.53], [-6.84, 3.57, 19.74], [-6.73, 1.62, 19.97], [-6.88, -2.39, 20.3], [-8.8, 1.37, 21.32], [-7.06, 3.54, 21.65], [-6.95, 1.59, 21.87], [-0.46, -0.22, 22.09], [-6.94, -2.0, 22.22], [-7.09, -4.31, 22.38], [-5.25, -2.58, 22.8], [-9.86, 1.31, 22.96], [-3.67, -0.47, 23.06], [-3.49, -2.27, 23.32], [-7.84, 1.95, 23.53], [-6.07, 4.12, 23.88], [-9.93, 1.65, 24.89], [-3.73, -2.3, 25.2], [-8.02, 1.95, 25.4], [-7.83, 0.14, 25.74], [-6.15, 4.52, 25.89], [-6.28, 2.26, 25.96], [-6.3, -2.2, 26.4], [-6.38, -4.44, 26.59], [-4.7, -0.01, 26.77], [-4.54, -1.93, 26.9], [-8.9, 2.3, 27.07], [-2.77, -1.71, 27.41], [-11.8, 0.23, 46.58], [-1.24, 1.7, 46.67], [-9.67, -1.24, 46.68], [-9.58, -2.86, 44.58], [-7.49, -1.27, 44.5], [-7.43, -4.45, 44.49], [-11.8, 0.23, 42.28], [-9.49, -4.37, 42.31], [-9.66, -1.35, 42.31], [-9.57, -2.86, 40.09], [-7.49, -1.29, 40.09], [-7.43, -4.44, 40.09], [-11.8, 0.23, 37.89], [-9.49, -4.38, 37.89], [-9.65, -1.34, 37.89], [-9.57, -2.86, 35.7], [-7.49, -1.29, 35.7], [-7.43, -4.44, 35.7], [-11.79, 0.25, 33.6], [-9.51, -4.37, 33.48], [-9.59, -1.33, 33.5], [-9.57, -2.85, 31.25], [-7.51, -1.14, 30.86], [-7.35, -4.32, 31.54], [-11.8, 0.15, 29.6], [-9.29, -4.54, 29.48], [-11.09, -2.12, 28.82], [-3.35, 0.23, 46.58], [-5.47, 1.7, 46.67], [-5.67, 4.95, 46.68], [-5.57, 3.33, 44.58], [-11.72, -1.27, 44.5], [-3.43, 1.74, 44.49], [-3.35, 0.23, 42.28], [-5.49, 1.82, 42.31], [-5.65, 4.83, 42.31], [-5.57, 3.33, 40.09], [-11.72, -1.29, 40.09], [-3.43, 1.75, 40.09], [-3.35, 0.23, 37.89], [-5.49, 1.81, 37.89], [-5.65, 4.84, 37.89], [-5.57, 3.33, 35.7], [-11.72, -1.29, 35.7], [-3.43, 1.75, 35.7], [-3.35, 0.21, 33.51], [-5.53, 1.77, 33.49], [-5.67, 4.82, 33.49], [-5.59, 3.24, 31.29], [-3.45, 4.77, 31.62], [-3.47, 1.72, 31.33], [-3.06, 0.24, 29.17], [-5.15, 1.9, 28.55], [-5.56, 4.97, 29.58], [-7.57, 0.23, 46.58], [-9.69, 1.7, 46.67], [-5.45, -1.24, 46.68], [-5.35, -2.86, 44.58], [-3.27, -1.27, 44.5], [-7.65, 1.74, 44.49], [-7.57, 0.23, 42.28], [-9.71, 1.82, 42.31], [-5.43, -1.35, 42.31], [-5.35, -2.86, 40.09], [-3.26, -1.29, 40.09], [-7.65, 1.75, 40.09], [-7.57, 0.23, 37.89], [-9.71, 1.81, 37.89], [-5.43, -1.34, 37.89], [-5.35, -2.86, 35.7], [-3.26, -1.29, 35.7], [-7.65, 1.75, 35.7], [-7.59, 0.23, 33.42], [-9.62, 1.85, 33.4], [-5.51, -1.36, 33.38], [-5.38, -2.77, 31.11], [-3.31, -1.32, 31.35], [-7.75, 1.74, 30.74], [-7.34, 0.32, 28.54], [-6.63, -3.88, 28.52], [-5.1, -1.59, 28.7]], "relaxed_positions_A": [[-4.24, -0.03, 7.08], [-2.5, 2.09, 7.43], [-2.54, 0.16, 7.72], [-8.68, -1.7, 7.55], [-8.95, -3.45, 8.0], [-0.73, 0.46, 7.84], [-5.29, 2.18, 8.45], [-11.69, -0.09, 8.53], [-3.64, 4.31, 8.79], [-3.58, 2.52, 9.02], [-3.34, 0.59, 9.32], [-9.76, -3.37, 9.65], [-5.49, 0.34, 10.58], [-3.71, 2.53, 10.93], [-3.63, 0.57, 11.18], [-9.79, -1.23, 11.43], [-9.93, -3.01, 11.57], [-1.87, 0.88, 11.71], [-8.25, -3.59, 12.09], [-8.41, -5.88, 12.26], [-4.76, 4.71, 12.39], [-4.61, 2.89, 12.6], [-4.5, 0.94, 12.82], [-2.76, 3.11, 13.16], [-8.46, -5.49, 14.18], [-4.83, 2.86, 14.51], [-4.72, 0.91, 14.73], [-10.91, -0.9, 14.95], [-2.82, 3.5, 15.08], [-2.98, 1.21, 15.25], [-9.36, -3.25, 15.66], [-1.29, 0.64, 15.83], [-7.76, -1.14, 15.96], [-7.62, -2.96, 16.17], [-5.61, 1.28, 16.4], [-3.88, 3.45, 16.73], [-1.35, 1.03, 17.75], [-7.84, -2.98, 18.08], [-5.84, 1.25, 18.3], [-12.03, -0.56, 18.52], [-3.93, 3.84, 18.65], [-4.09, 1.55, 18.82], [-10.47, -2.91, 19.23], [-2.4, 0.98, 19.4], [-8.88, -0.8, 19.53], [-8.73, -2.61, 19.74], [-8.62, -4.56, 19.97], [-4.99, 3.79, 20.3], [-2.46, 1.37, 21.32], [-8.95, -2.64, 21.65], [-8.84, -4.59, 21.87], [-6.8, -0.22, 22.09], [-5.04, 4.18, 22.22], [-5.21, 1.88, 22.36], [-3.35, 3.61, 22.8], [-3.53, 1.32, 22.93], [-10.0, -0.46, 23.09], [-9.84, -2.27, 23.32], [-1.5, 1.97, 23.55], [-8.0, -2.04, 23.86], [-3.64, 1.71, 24.83], [-10.04, -2.31, 25.27], [-1.65, 1.91, 25.44], [-1.54, 0.12, 25.68], [-8.05, -1.7, 25.83], [-8.11, -3.96, 25.98], [-4.41, 3.99, 26.55], [-4.52, 1.8, 26.51], [-10.98, -0.03, 27.03], [-10.79, -2.02, 27.05], [-2.64, 2.24, 27.04], [-8.97, -1.67, 27.46], [-10.57, -0.03, 7.08], [-8.84, 2.09, 7.43], [-8.88, 0.16, 7.72], [-2.34, -1.7, 7.55], [-7.06, 2.74, 8.0], [-7.07, 0.46, 7.84], [-7.18, -4.01, 8.45], [-5.35, -0.09, 8.53], [-5.53, -1.88, 8.79], [-5.48, -3.66, 9.02], [-9.68, 0.59, 9.32], [-7.87, 2.82, 9.65], [-11.82, 0.34, 10.58], [-5.6, -3.66, 10.93], [-9.97, 0.57, 11.18], [-3.45, -1.23, 11.43], [-8.04, 3.18, 11.57], [-8.21, 0.88, 11.71], [-6.36, 2.6, 12.09], [-6.52, 0.3, 12.26], [-6.65, -1.48, 12.39], [-6.5, -3.3, 12.6], [-10.84, 0.94, 12.82], [-4.66, -3.07, 13.16], [-6.57, 0.69, 14.18], [-6.73, -3.32, 14.51], [-11.06, 0.91, 14.73], [-4.58, -0.9, 14.95], [-4.71, -2.68, 15.08], [-9.32, 1.21, 15.25], [-7.47, 2.94, 15.66], [-7.63, 0.64, 15.83], [-5.87, 5.05, 15.96], [-5.73, 3.23, 16.17], [-7.51, -4.9, 16.4], [-5.77, -2.73, 16.73], [-7.68, 1.03, 17.75], [-5.95, 3.2, 18.08], [-7.73, -4.93, 18.3], [-5.69, -0.56, 18.52], [-5.82, -2.34, 18.65], [-10.43, 1.55, 18.82], [-4.14, -2.91, 19.23], [-8.74, 0.98, 19.4], [-2.54, -0.8, 19.53], [-6.84, 3.57, 19.74], [-6.73, 1.62, 19.97], [-6.88, -2.39, 20.3], [-8.8, 1.37, 21.32], [-7.06, 3.54, 21.65], [-6.95, 1.59, 21.87], [-0.46, -0.22, 22.09], [-6.94, -2.0, 22.22], [-7.1, -4.3, 22.39], [-5.25, -2.58, 22.81], [-9.86, 1.32, 22.96], [-3.66, -0.46, 23.07], [-3.48, -2.26, 23.32], [-7.84, 1.95, 23.54], [-6.08, 4.13, 23.89], [-9.92, 1.64, 24.9], [-3.73, -2.29, 25.2], [-8.02, 1.95, 25.41], [-7.82, 0.13, 25.74], [-6.15, 4.52, 25.89], [-6.28, 2.27, 25.97], [-6.3, -2.2, 26.41], [-6.38, -4.43, 26.6], [-4.71, -0.01, 26.78], [-4.53, -1.93, 26.91], [-8.9, 2.3, 27.08], [-2.78, -1.71, 27.42], [-11.8, 0.23, 46.55], [-1.25, 1.7, 46.64], [-9.68, -1.24, 46.65], [-9.58, -2.86, 44.55], [-7.5, -1.27, 44.47], [-7.44, -4.45, 44.47], [-11.8, 0.23, 42.25], [-9.5, -4.37, 42.29], [-9.66, -1.36, 42.29], [-9.58, -2.87, 40.07], [-7.5, -1.29, 40.07], [-7.44, -4.44, 40.07], [-11.8, 0.23, 37.87], [-9.5, -4.38, 37.87], [-9.66, -1.35, 37.87], [-9.58, -2.87, 35.67], [-7.5, -1.29, 35.67], [-7.44, -4.44, 35.67], [-11.8, 0.24, 33.58], [-9.52, -4.37, 33.47], [-9.59, -1.33, 33.49], [-9.56, -2.86, 31.23], [-7.51, -1.14, 30.88], [-7.35, -4.31, 31.55], [-11.78, 0.15, 29.61], [-9.27, -4.55, 29.48], [-11.08, -2.14, 28.84], [-3.35, 0.23, 46.55], [-5.47, 1.7, 46.64], [-5.67, 4.94, 46.65], [-5.58, 3.32, 44.55], [-11.72, -1.27, 44.47], [-3.43, 1.73, 44.47], [-3.35, 0.23, 42.25], [-5.49, 1.81, 42.29], [-5.66, 4.83, 42.29], [-5.57, 3.32, 40.07], [-11.72, -1.29, 40.07], [-3.43, 1.75, 40.07], [-3.35, 0.23, 37.87], [-5.49, 1.8, 37.87], [-5.66, 4.84, 37.87], [-5.57, 3.32, 35.67], [-11.72, -1.29, 35.67], [-3.43, 1.75, 35.67], [-3.35, 0.21, 33.48], [-5.53, 1.77, 33.48], [-5.67, 4.81, 33.47], [-5.59, 3.23, 31.25], [-3.46, 4.75, 31.62], [-3.46, 1.72, 31.33], [-3.06, 0.24, 29.16], [-5.14, 1.91, 28.58], [-5.54, 4.98, 29.57], [-7.58, 0.23, 46.55], [-9.7, 1.7, 46.64], [-5.45, -1.24, 46.65], [-5.36, -2.86, 44.55], [-3.27, -1.27, 44.47], [-7.66, 1.73, 44.47], [-7.58, 0.23, 42.25], [-9.72, 1.81, 42.29], [-5.44, -1.36, 42.29], [-5.35, -2.87, 40.07], [-3.27, -1.29, 40.07], [-7.66, 1.75, 40.07], [-7.58, 0.23, 37.87], [-9.72, 1.8, 37.87], [-5.43, -1.35, 37.87], [-5.35, -2.87, 35.67], [-3.27, -1.29, 35.67], [-7.66, 1.75, 35.67], [-7.59, 0.23, 33.37], [-9.63, 1.84, 33.39], [-5.51, -1.37, 33.36], [-5.38, -2.78, 31.08], [-3.31, -1.33, 31.34], [-7.77, 1.72, 30.78], [-7.32, 0.33, 28.51], [-6.59, -3.87, 28.54], [-5.11, -1.58, 28.71]], "largest_force_eV_per_A": 0.015}, "notes_on_the_results": {"warnings": ["The joined cell has rearranged, moving an atom of F in BaF₂ by 1.6 Å, and another search could end elsewhere."]}, "run_times": ["structure search with the learned potential PET-MAD and D3 (225 atoms): 674 s on 16 vCPUs (AMD EPYC).", "r²SCAN+rVV10 potentials and edges of a bulk crystal in our DFT code, 2 runs (3 to 12 atoms): 6 to 10 s each on 16 vCPUs (AMD EPYC).", "HSE06 band edges of a bulk crystal in our DFT code, 2 runs (3 to 12 atoms): 6 to 10 s each on 16 vCPUs (AMD EPYC).", "r²SCAN+rVV10 relaxation of a slab in our DFT code, 3 runs (81 to 225 atoms): 25 to 526 s each on 16 vCPUs (AMD EPYC, Intel Xeon).", "r²SCAN+rVV10 single point of a slab in our DFT code, 3 runs (81 to 225 atoms): 30 to 183 s each on 16 vCPUs (AMD EPYC)."]}